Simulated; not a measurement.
{"formula": "TaPdP2", "space_group": "Pnma", "property": "Bader charges", "method": {"name": "r²SCAN, with Bader's analysis of the density", "program": "our DFT code", "known_error": "In our tests on over 100 crystals, our DFT code's and VASP's mean charges of an element differed by 0.01 e in the median, and by about 0.3 e at most, in perchlorates, where our DFT code's match a calculation with all the electrons."}, "notes": ["Sites are numbered by element in the order of the structure's list, and are given only where an element's atoms differ by 0.05 e or more.", "A Bader charge is not an oxidation state: in a salt it's usually smaller, and in an alloy it also counts how the atoms share the space.", "Our own script averages the atoms' charges, and gives any maximum of the density on a bond between two like atoms of a non-metal or metalloid to those atoms.", "Electrons between the atoms, as in an electride, count as an atom's unless the density has a maximum there.", "The values leave out spin–orbit coupling."], "values": {"mean_charges_e": {"Ta": 1.58, "Pd": -0.13, "P": -0.72}, "charges_of_unlike_sites_e": {"P1": -0.88, "P2": -0.57}, "mean_basin_volumes_Å3": {"Ta": 12.6, "Pd": 15.2, "P": 16.0}}, "structure": {"cell": {"a": 5.674, "b": 3.371, "c": 12.512}, "sites": [["Ta", "4c", 0.0255, 0.25, 0.169], ["Pd", "4c", 0.0391, 0.25, 0.4093], ["P", "4c", 0.1477, 0.25, 0.7009], ["P", "4c", 0.1629, 0.25, 0.9649]], "relaxed_in": "r²SCAN", "starting_structure": "a guess, made by putting other elements into another crystal's structure, and relaxing or resizing it with learned potentials"}, "ground_state": {"method": "r²SCAN", "program": "our DFT code", "energy_above_hull_meV_per_atom": 51, "magnetic_order": "none"}, "run_times": {"this_property": ["Our DFT code, r²SCAN single point with Bader charges (16 atoms, 378 k-points): 17 s on 16 vCPUs (AMD EPYC)."]}}